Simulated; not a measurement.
{"material": "amorphous Si₇₄Sc₂₆ oxide", "family": "silicate, aluminate and oxynitride glasses", "design": {"Al": 0, "Mg": 0, "Sr": 0, "La": 0, "Y": 0, "Sc": 26, "Ta": 0, "Ti": 0, "nitrogen": 0}, "nominal_atomic_percent": {"Si": 25.78, "Sc": 9.06, "O": 65.16}, "method": "One small cell of this glass, which a learned potential quenched from the melt. r²SCAN in the DFT code relaxed the atoms without spin, in a cell whose volume the potential had set, and HSE06 was run on the result. A gap lies between a cell's highest filled and lowest empty levels at Γ, so tail and defect states count. The formation energy is from the elements' crystals and O₂ and N₂ molecules, with no correction. The quench is many orders of magnitude faster than any real melt's, and the glass has no hydrogen or pores, so a deposited film may be denser or lighter. This composition may crystallise or unmix when it is really melted.", "check_against_measurements": "None of these values has been checked against measurements.", "atoms_in_the_cell": {"O": 54, "Sc": 8, "Si": 21}, "shows_crystalline_order": false, "formation_energy_ev_per_atom": -3.087, "r2scan_gap_ev": 4.512, "hse06_gap_ev": 5.853, "relaxation": {"converged": true, "steps": 7, "energy_change_ev": -0.145, "largest_force_left_ev_per_angstrom": 0.049}, "structure_from_the_learned_potential": {"cubic_cell_side_angstrom": 10.63, "positions_angstrom": {"O": [[7.418, 8.194, 9.194], [3.576, 6.387, 0.55], [0.608, 0.924, 10.394], [9.927, 5.673, 5.227], [7.748, 7.853, 6.044], [10.006, 8.37, 8.394], [1.703, 4.837, 4.702], [8.618, 1.174, 9.924], [5.606, 6.98, 2.057], [5.479, 6.646, 5.286], [8.344, 4.732, 8.328], [2.564, 8.903, 0.452], [1.814, 8.091, 6.742], [1.006, 5.667, 7.197], [9.731, 7.117, 3.026], [5.994, 4.64, 7.013], [6.677, 8.453, 3.778], [0.217, 3.343, 6.219], [6.008, 1.076, 10.377], [4.988, 2.049, 2.407], [3.529, 5.895, 6.884], [9.13, 2.036, 4.117], [2.394, 7.103, 9.014], [10.314, 9.413, 6.178], [10.114, 3.37, 9.884], [9.123, 9.8, 3.166], [9.552, 4.431, 2.944], [1.16, 0.906, 5.653], [1.364, 1.991, 8.112], [7.73, 3.92, 0.102], [6.765, 2.579, 8.474], [6.452, 2.087, 4.787], [3.195, 0.72, 9.585], [2.949, 0.616, 1.692], [4.67, 8.425, 9.796], [9.811, 2.078, 1.575], [7.434, 2.99, 2.43], [4.328, 4.396, 4.518], [9.498, 5.935, 10.351], [3.753, 0.359, 4.21], [5.526, 7.121, 7.781], [5.982, 6.192, 10.212], [8.398, 0.431, 5.851], [7.61, 5.939, 4.072], [5.564, 9.611, 1.637], [1.159, 9.88, 3.507], [2.801, 2.906, 6.083], [2.634, 2.646, 3.445], [7.094, 10.566, 8.149], [10.297, 8.772, 1.014], [1.344, 10.061, 8.276], [8.156, 3.142, 6.331], [5.241, 4.457, 1.488], [7.873, 8.197, 1.456]], "Sc": [[10.055, 0.074, 4.613], [1.278, 10.052, 1.501], [5.805, 3.51, 3.618], [4.351, 10.465, 0.318], [6.247, 2.854, 0.793], [8.293, 9.332, 7.164], [9.142, 7.801, 10.153], [2.342, 9.995, 5.014]], "Si": [[1.383, 2.257, 6.53], [9.289, 8.499, 2.285], [3.612, 1.395, 2.966], [8.914, 4.535, 9.861], [9.003, 2.919, 2.72], [9.904, 1.931, 10.57], [9.216, 5.784, 3.791], [1.699, 0.775, 9.099], [6.908, 7.255, 4.834], [7.295, 3.799, 7.533], [6.38, 8.392, 2.205], [7.127, 1.136, 9.17], [0.543, 8.952, 7.449], [5.101, 5.949, 0.948], [0.541, 4.885, 5.847], [5.14, 5.995, 6.71], [5.982, 7.513, 9.25], [3.225, 7.685, 10.276], [2.896, 3.726, 4.658], [7.922, 1.879, 5.335], [2.243, 6.647, 7.469]]}}, "structure_relaxed_by_dft": {"cubic_cell_side_angstrom": 10.63, "positions_angstrom": {"O": [[7.414, 8.199, 9.261], [3.571, 6.394, 0.586], [0.61, 0.941, 10.382], [9.943, 5.676, 5.256], [7.734, 7.884, 6.073], [9.987, 8.391, 8.399], [1.711, 4.841, 4.706], [8.632, 1.171, 9.894], [5.624, 6.943, 2.101], [5.482, 6.683, 5.299], [8.329, 4.758, 8.305], [2.537, 8.886, 0.448], [1.795, 8.071, 6.751], [1.028, 5.624, 7.224], [9.78, 7.121, 3.051], [5.988, 4.646, 7.001], [6.664, 8.492, 3.799], [0.226, 3.325, 6.217], [6.024, 1.123, 10.363], [4.961, 2.014, 2.397], [3.544, 5.918, 6.876], [9.124, 2.039, 4.105], [2.403, 7.089, 9.026], [10.307, 9.385, 6.149], [10.113, 3.385, 9.847], [9.108, 9.763, 3.237], [9.538, 4.438, 2.964], [1.164, 0.884, 5.677], [1.402, 2.011, 8.114], [7.741, 3.888, 0.054], [6.81, 2.57, 8.417], [6.432, 2.037, 4.812], [3.193, 0.664, 9.574], [2.949, 0.596, 1.662], [4.665, 8.413, 9.814], [9.801, 2.108, 1.552], [7.427, 2.994, 2.442], [4.324, 4.352, 4.479], [9.471, 5.949, 10.339], [3.723, 0.342, 4.181], [5.564, 7.119, 7.803], [5.969, 6.19, 10.24], [8.446, 0.491, 5.912], [7.648, 5.995, 4.103], [5.564, 9.557, 1.589], [1.154, 9.926, 3.468], [2.801, 2.898, 6.058], [2.597, 2.62, 3.437], [7.066, 10.554, 8.159], [10.282, 8.795, 1.045], [1.309, 10.074, 8.261], [8.147, 3.207, 6.266], [5.199, 4.437, 1.484], [7.887, 8.164, 1.5]], "Sc": [[10.041, 0.087, 4.63], [1.291, 10.05, 1.465], [5.785, 3.43, 3.614], [4.413, 10.488, 0.291], [6.264, 2.897, 0.784], [8.29, 9.345, 7.188], [9.147, 7.808, 10.161], [2.33, 10.009, 4.981]], "Si": [[1.4, 2.248, 6.527], [9.293, 8.493, 2.32], [3.573, 1.387, 2.942], [8.917, 4.541, 9.82], [8.998, 2.93, 2.71], [9.9, 1.949, 10.546], [9.24, 5.799, 3.811], [1.705, 0.776, 9.093], [6.912, 7.29, 4.849], [7.299, 3.811, 7.499], [6.38, 8.368, 2.215], [7.134, 1.143, 9.15], [0.526, 8.945, 7.435], [5.092, 5.937, 0.973], [0.555, 4.869, 5.856], [5.157, 6.007, 6.72], [5.982, 7.505, 9.285], [3.227, 7.674, 10.295], [2.891, 3.712, 4.633], [7.916, 1.901, 5.332], [2.249, 6.64, 7.481]]}}, "run_times": ["a learned potential's quench at 7 K/ps in LAMMPS, 4 melts to a run, 4 runs (399 atoms): 3,112 to 3,226 s each on 4 vCPUs (AMD EPYC).", "a learned potential's quench of 6 small cells in LAMMPS (83 atoms): 220 s on 4 vCPUs (AMD EPYC).", "r²SCAN relaxation, 6 runs (78 to 83 atoms): 28 to 65 s each on 16 vCPUs (AMD EPYC, Intel Xeon).", "r²SCAN single point, 6 runs (78 to 83 atoms): 6 to 11 s each on 16 vCPUs (AMD EPYC).", "HSE06 single point, 6 runs (78 to 83 atoms): 12 to 20 s each on 16 vCPUs (AMD EPYC)."]}